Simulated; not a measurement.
{"formula": "Ba6Sr23", "space_group": "Fm-3m", "property": "orbital make-up of the electronic states", "method": {"name": "r²SCAN, with Löwdin's projections of the states", "program": "our DFT code", "known_error": "In our tests on 61 crystals, our DFT code and VASP agreed within 0.05 eV on a centre and 1 point on a share nine times in ten, but another choice of orbitals often changes a share by 10 to 60% of itself, and typically moves a centre by 0.1 eV, or by 0.3 for an early metal's d and 0.7 for a metal's p."}, "notes": ["Our DFT code projects the states on free atoms' orbitals, made orthogonal by Löwdin's method, and our own script averages over energy, so counts and shares are approximate."], "caution": "The crystal's structure or ground state is in some doubt; see the notes after the results.", "structure": {"cell": {"a": 19.333}, "sites": [["Ba", "24e", 0.3003, 0, 0], ["Sr", "4a", 0, 0, 0], ["Sr", "24d", 0, 0.25, 0.25], ["Sr", "32f", 0.1186, 0.1186, 0.1186], ["Sr", "32f", 0.3297, 0.3297, 0.3297]], "relaxed_in": "r²SCAN", "starting_structure": "a guess, made by putting other elements into another crystal's structure, and relaxing or resizing it with learned potentials"}, "values": {"filled_shells": null, "shares_at_the_fermi_level_percent": null}, "ground_state": {"method": "r²SCAN", "program": "our DFT code", "energy_above_hull_meV_per_atom": 65, "magnetic_order": "ferromagnetic"}, "notes_on_the_results": {"notes": ["A run for this analysis departs from the ground state's: the energy differs by over 25 meV per atom and a moment differs by 2.06 μB. So one of the two isn't converged, or they are in different states. For that reason its figures, which follow, don't count as the crystal's values. Filled states per atom, of the shells that this analysis covers, with their centre, and in brackets their mean energies around the 10% and the 90% mark: Ba 5p, 6.0 electrons at −15.20 eV (−15.23 to −15.16). Energies are from the Fermi level, and states are counted down to −17 eV. A shell may have gaps between its marks, and a little weight in a distant band can pull either one far out.", "A run for this analysis departs from the ground state's: the energy differs by over 25 meV per atom and a moment differs by 2.06 μB. So one of the two isn't converged, or they are in different states. For that reason its figures, which follow, don't count as the crystal's values. States at the Fermi level, per eV and per atom of each element: Ba 5d 1.002 and Sr 4d 0.807. So the states there are 20% Ba 5d, 60% Sr 4d and 20% in other orbitals. The d shells of Ba and Sr are wide enough to take in part of their neighbours' states, so their shares can be too high. All the states, of both spins, per eV and atom: 1.062 at the Fermi level. Below it they average 0.858 over 0.3 eV and 0.866 over 1.5 eV, and above it 2.382 and 2.080. Within 1.5 eV of the Fermi level, and averaged over about 0.1 eV, that density is highest (2.82) at +0.20 eV, and stays above half of that from +0.03 to +1.43 eV. It is lowest (0.59) at the lower end of that range.", "The remaining notes are on the crystal's structure and ground state.", "DFT often gives a metal weak moments that the real one lacks, so this one's may not be real."]}, "run_times": {"this_property": ["Our DFT code, r²SCAN single point with density of states, 8 runs (29 atoms, 6×6×6 k-mesh for the density of states, spin-polarised): from 8.3 min (4×4×4 k-mesh) to 27 min (5×5×5 k-mesh) on 16 vCPUs (Intel Xeon), summing to 2.2 h.", "Of these, the runs added for the analysis of the shells (methods run: r²SCAN) used 17 vCPU-hours.", "Of these, the runs added for the analysis of the Fermi level (methods run: r²SCAN) used 19 vCPU-hours.", "A calculation may also rest on runs that weren't added for it."]}}